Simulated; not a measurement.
{"series": "Selective deposition: Zr(NMe₂)₄ [tetrakis(dimethylamido)zirconium] on a layer of each inhibitor on bare W(110)", "what_changes": "the inhibitor", "about": "These values are gathered from the members' own records, and the series may have further members that aren't given here. A pair of members is compared in the methods that have both. The methods disagree on it if two put it in opposite orders, each by more than any stated margin, and it's otherwise too close to tell if one is within that margin. Signs are counted likewise. A percentage is null where the mean size is within the margin. Agreement between methods doesn't show that they're right.", "quantities": [{"quantity": "the whole precursor's adsorption energy on the full layer, in eV", "methods_and_checks": ["Plane-wave PAW DFT on slabs in the DFT code. Learned potentials proposed the structures, r²SCAN+rVV10 converged them, and any other method is a single point on those. Energies have no zero-point terms. Each member has the fastest of its searched reactions, by transition-state theory at 250 °C and 10 Pa, so the sort can change along the series. A product can fall back until its by-product leaves, or until a further step uses it up, which is assumed to take a second. An H atom that splits off an arriving molecule on a metal is assumed not to return. The layer is one packing in a small periodic cell, on an ideal slab, and a missing molecule repeats in every cell. A real layer has a range of gaps, and boundaries and dirt, and can spread aside to make room. A co-reactant can also change it, as by hydrolysing a silane's remaining ligands. So these numbers don't say whether a real film grows. No barrier in a layer has been checked against a measurement. Forty cases on layers were searched again, from another seed and with twice the effort. In r²SCAN+rVV10, 76 bound states moved by 0.06 eV on average (5% of the binding), and three were lower by 0.2 to 0.9 eV. 126 reactions' tops moved by 0.15 eV (13% of their mean distance from the gas's level): 12 were lower by 0.2 to 1.3 eV, and 14 higher by 0.2 to 1.0. So the fastest rate at 250 °C moved over a hundredfold on 17 of 75 faces. Both searches share their potentials and their rules for sites, and can miss the same path. These are calculated steps on ideal slabs, and no forecast of whether or where a film grows, even where the methods agree. A rule that we built on such steps called 22 of 50 published cases of selective deposition rightly (44%), where always saying “no selectivity” gets 25."], "members": [{"member": "AcOH [acetic acid]", "r²SCAN+rVV10": -0.61, "rev-vdW-DF2": -0.51, "optB88-vdW": -0.78}, {"member": "Hacac [acetylacetone (enol)]", "r²SCAN+rVV10": -0.79, "rev-vdW-DF2": -0.65, "optB88-vdW": -0.94}, {"member": "SiMe₂(NMe₂)₂ [bis(dimethylamino)dimethylsilane]", "r²SCAN+rVV10": -0.8, "rev-vdW-DF2": -0.67, "optB88-vdW": -0.97}, {"member": "SiMe₃(NMe₂) [(dimethylamino)trimethylsilane]", "r²SCAN+rVV10": -0.7, "rev-vdW-DF2": -0.58, "optB88-vdW": -0.9}, {"member": "aniline", "r²SCAN+rVV10": -1.01, "rev-vdW-DF2": -0.85, "optB88-vdW": -1.17}]}, {"quantity": "the energy of the fastest reaction's top on the full layer, from the reactants, in eV"}, {"quantity": "the whole precursor's adsorption energy on the layer with one molecule missing, in eV", "methods_and_checks": ["Plane-wave PAW DFT on slabs in the DFT code. Learned potentials proposed the structures, r²SCAN+rVV10 converged them, and any other method is a single point on those. Energies have no zero-point terms. Each member has the fastest of its searched reactions, by transition-state theory at 250 °C and 10 Pa, so the sort can change along the series. A product can fall back until its by-product leaves, or until a further step uses it up, which is assumed to take a second. An H atom that splits off an arriving molecule on a metal is assumed not to return. The layer is one packing in a small periodic cell, on an ideal slab, and a missing molecule repeats in every cell. A real layer has a range of gaps, and boundaries and dirt, and can spread aside to make room. A co-reactant can also change it, as by hydrolysing a silane's remaining ligands. So these numbers don't say whether a real film grows. No barrier in a layer has been checked against a measurement. Forty cases on layers were searched again, from another seed and with twice the effort. In r²SCAN+rVV10, 76 bound states moved by 0.06 eV on average (5% of the binding), and three were lower by 0.2 to 0.9 eV. 126 reactions' tops moved by 0.15 eV (13% of their mean distance from the gas's level): 12 were lower by 0.2 to 1.3 eV, and 14 higher by 0.2 to 1.0. So the fastest rate at 250 °C moved over a hundredfold on 17 of 75 faces. Both searches share their potentials and their rules for sites, and can miss the same path. These are calculated steps on ideal slabs, and no forecast of whether or where a film grows, even where the methods agree. A rule that we built on such steps called 22 of 50 published cases of selective deposition rightly (44%), where always saying “no selectivity” gets 25."], "members": [{"member": "AcOH [acetic acid]", "r²SCAN+rVV10": -0.56, "rev-vdW-DF2": -0.46, "optB88-vdW": -0.73}, {"member": "Hacac [acetylacetone (enol)]", "r²SCAN+rVV10": -0.91, "rev-vdW-DF2": -0.58, "optB88-vdW": -0.82}, {"member": "SiMe₂(NMe₂)₂ [bis(dimethylamino)dimethylsilane]", "r²SCAN+rVV10": -2.53, "rev-vdW-DF2": -2.06, "optB88-vdW": -2.22}, {"member": "SiMe₃(NMe₂) [(dimethylamino)trimethylsilane]", "r²SCAN+rVV10": -2.33, "rev-vdW-DF2": -1.8, "optB88-vdW": -1.88}, {"member": "aniline", "r²SCAN+rVV10": -1.04, "rev-vdW-DF2": -0.86, "optB88-vdW": -1.13}]}, {"quantity": "the energy of the fastest reaction's top on the layer with one molecule missing, from the reactants, in eV"}]}